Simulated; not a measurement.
{"material": "Fm-3m ScN(100) on F-43m CdSe(100)", "family": "junctions of semiconductors and insulators", "design": {"substrate": "CdSe F-43m", "film": "ScN", "fit": 1}, "method": "One abrupt interface between two stoichiometric slabs in vacuum, at 0 K, with the film strained to the substrate. Indices are on the axes of each space group's standard setting. Each crystal was relaxed beforehand in r²SCAN+rVV10 in VASP. The learned potential PET-MAD ranked its faces and endings, and with D3 chose the arrangement, and but for magnetic metals and some other magnets set the film's thinning and inner displacements and each slab's far face, which DFT holds as they are. r²SCAN+rVV10 in our DFT code (PAW, 480 eV, dipole correction) relaxed up to 6 Å on each side of the interface, and the same atoms of each slab alone, for up to three pairs of endings. The values are those of the pair with the highest work of separation less the cost of its two cuts, which is the potential's less what the bare slabs gain in DFT. Band edges are those of the unstrained bulk crystals in HSE06, plus any spin–orbit shift from r²SCAN in VASP, lined up by the atoms' potentials in each slab's middle, and followed to the interface along any field there.", "check_against_measurements": {"summary": "The valence offsets were compared with published measurements on 103 pairs, whatever face was measured, and the conduction offsets on 40, many of them derived from measured gaps. They were 0.91 and 0.93 eV off (root mean square). Half of the valence offsets were within 0.38 eV, but 19 missed by over 1 eV, and the worst by 3.9 eV. Sorted afterwards, those with a face that is said to be made neutral by a partly filled plane, or with a warning of a field, did no better than predicting no change, and those with a gap of over 6 eV were about 1.2 eV off. The work and the dipole are unchecked. About a fifth of the library was added after this comparison: most of its magnets, ordered alloys and semimetals, every crystal of over 24 atoms, and those with Pr, Nd or a noble gas.", "properties": {"valence offset": {"bar": "missed, with a mean error in a change of 0.92 eV, against a bar of 0.35 and 1.76 for predicting no change", "least_change_taken_as_resolved": "0.95 eV"}, "conduction offset": {"bar": "missed, with a mean error in a change of 0.70 eV, against a bar of 0.35 and 1.42 for predicting no change", "least_change_taken_as_resolved": "0.95 eV"}}}, "known_limit": "Our DFT code often warns that a k-mesh, which is shifted off Γ, lacks the crystal's symmetry. For 107 bulk crystals with that warning, the HSE06 gaps were within 0.1 eV of VASP's. Its effect on the slabs is untested.", "warnings": ["Nothing tests how far the two crystals would react in time, or whether this interface could be grown. Other faces, endings or oxygen contents can give very different values."], "caution": "Some of these results are doubtful; see the notes after them.", "substrate": {"formula": "CdSe", "space_group": "F-43m", "lattice_lengths_A": [6.111, 6.111, 6.111], "face": "(100)", "cells_in_the_ending": 2, "outer_planes_before_relaxing": "Cd, Se₂ at 1.5 Å", "on_the_relaxed_bare_face": "each element's outermost atom lies at a depth of 0.0 Å for Cd and 0.1 Å for Se", "hse06_gap_eV": 1.39, "r2scan_rvv10_gap_without_spin_orbit_coupling_eV": 1.01, "spin_orbit_coupling_included": true, "bare_ionisation_energy_eV": 5.83, "bare_electron_affinity_eV": 4.44}, "film": {"formula": "ScN", "space_group": "Fm-3m", "lattice_lengths_A": [4.503, 4.503, 4.503], "face": "(100)", "cells_in_the_ending": 1, "outer_planes_before_relaxing": "ScN, ScN at 2.3 Å", "on_the_relaxed_bare_face": "each element's outermost atom lies at a depth of 0.0 Å for Sc and 0.0 Å for N", "note": "The lattice lengths are the unstrained crystal's, and the bare levels the strained film's.", "hse06_gap_eV": 0.92, "r2scan_rvv10_gap_without_spin_orbit_coupling_eV": 0.32, "spin_orbit_coupling_included": false, "bare_ionisation_energy_eV": 3.74, "bare_electron_affinity_eV": 2.81}, "fit": "4 cells of ScN(100) on 2 of CdSe(100), with [01-1] along [001], in 37.3 Å² and 112 atoms; the film is strained by −4.0% and −4.0% in the plane and +2.1% along its normal", "values": {"valence_offset_eV": 1.25, "conduction_offset_eV": 0.78, "work_of_separation_J_per_m2": 0.8, "shortest_distance_across_A": 2.3, "interface_dipole_eV": -0.84, "alignment": "staggered (type II), with the lower conduction edge in CdSe and the higher valence edge in ScN"}, "standard_errors": {"valence_offset_eV": 0.2, "conduction_offset_eV": 0.2, "interface_dipole_eV": 0.2}, "definitions": {"valence_offset_eV": "The film's valence edge less the substrate's.", "conduction_offset_eV": "The film's conduction edge less the substrate's.", "work_of_separation_J_per_m2": "The energy to part the interface into two relaxed slabs, with the film still strained.", "shortest_distance_across_A": "The shortest distance between an atom of the substrate and one of the film.", "interface_dipole_eV": "How far joining raises the film's levels against the substrate's, from where a common vacuum level puts them.", "standard_errors": "Rough allowances for tied endings, a field in a slab, charge in r²SCAN's bands or a semimetal's gap on the k-mesh. They aren't statistical, and leave out the method's own error."}, "search": ["the learned potential PET-MAD, with D3's dispersion, relaxed 32 placings of 2 pairs of endings, and has a work of separation of 1.00 J/m² for this one", "CdSe(100) is made neutral by a partly filled outer plane, and ends, before relaxing and in 2 cells of its face, in Cd, Se₂ at 1.5 Å", "ScN ends, before relaxing and in one cell of its face, in ScN, ScN at 2.3 Å"], "other_endings": ["in the same DFT with CdSe ending in Se, Cd₂ at 1.5 Å, which ranks 0.75 J/m² behind: valence offset +1.80 eV, conduction offset +1.33 eV, dipole −1.60 eV and work of separation 0.34 J/m², with a bare ionisation energy of 7.13 eV for CdSe and Sc–Se nearest across (its joined cell's furthest atom, of Se, moved 0.65 Å; less sure, for a field in a slab and charge in r²SCAN's own bands)"], "bonding": "shortest distance across 2.30 Å (N–Cd, the film's atom first); contacts within 1.17 times their covalent radii and 0.7 Å of both atoms' shortest: N–Cd 2.7 per nm² at 2.30 Å, Sc–Se 5.4 per nm² at 2.98 Å", "structure": {"cell_A": [[4.321, 4.321, 0.0], [-4.321, 4.321, 0.0], [0.0, 0.0, 60.48]], "symbols": "Cd Se Se Cd Cd Se Se Cd Cd Se Se Cd Cd Se Se Cd Cd Se Se Cd Cd Se Se Cd Cd Se Se Cd Cd Se Se Cd Sc N Sc N Sc N Sc N Sc N Sc N Sc N Sc N Sc N Sc N Sc N Sc N Sc N Sc N Sc N Sc N Sc N Sc N Sc N Sc N Sc N Sc N Sc N Sc N Sc N Sc N Sc N Sc N Sc N Sc N Sc N Sc N Sc N Sc N Sc N Sc N Sc N Sc N Sc N Sc N", "substrate_atoms": 32, "positions_from_the_learned_potential_A": [[4.31, 4.31, 7.73], [1.87, 4.32, 7.85], [-1.88, 4.32, 7.85], [2.16, 2.16, 9.41], [2.16, 6.48, 9.41], [-0.0, 2.15, 10.96], [-0.01, 6.5, 10.96], [-4.32, 4.32, 12.48], [0.0, 4.32, 12.48], [2.16, 4.32, 14.0], [-2.16, 4.32, 14.0], [2.16, 2.16, 15.53], [-2.16, 2.16, 15.53], [-0.0, 2.16, 17.06], [0.0, 6.48, 17.06], [-4.32, 4.32, 18.59], [0.0, 4.32, 18.59], [2.16, 4.32, 20.11], [-2.16, 4.32, 20.11], [-2.16, 6.48, 21.64], [-2.16, 2.16, 21.64], [0.0, 2.16, 23.17], [0.0, 6.48, 23.17], [-4.32, 4.32, 24.7], [0.0, 4.32, 24.7], [2.15, 4.32, 26.24], [-2.15, 4.31, 26.24], [-2.16, 6.47, 27.73], [2.16, 6.47, 27.74], [-0.0, 1.86, 29.28], [-0.0, 6.78, 29.28], [-0.01, 4.32, 29.84], [2.14, 6.48, 52.73], [-0.02, 6.48, 52.75], [-0.02, 6.48, 50.5], [2.14, 6.48, 50.51], [2.14, 6.48, 48.24], [-0.02, 6.48, 48.24], [-0.02, 6.48, 45.94], [2.14, 6.48, 45.94], [2.14, 6.48, 43.65], [-0.02, 6.48, 43.65], [-0.02, 6.48, 41.35], [2.14, 6.48, 41.35], [2.14, 6.48, 39.05], [-0.02, 6.48, 39.05], [-0.02, 6.48, 36.78], [2.14, 6.48, 36.81], [2.14, 6.48, 34.52], [-0.02, 6.47, 34.53], [-0.02, 6.51, 32.2], [2.14, 6.48, 32.33], [-0.02, 4.32, 52.73], [-2.18, 4.32, 52.75], [-2.18, 4.32, 50.5], [-0.02, 4.32, 50.51], [-0.02, 4.32, 48.24], [-2.18, 4.32, 48.24], [-2.18, 4.32, 45.94], [-0.02, 4.32, 45.94], [-0.02, 4.32, 43.65], [-2.18, 4.32, 43.65], [-2.18, 4.32, 41.35], [-0.02, 4.32, 41.35], [-0.02, 4.32, 39.05], [-2.18, 4.32, 39.05], [-2.18, 4.32, 36.8], [-0.02, 4.32, 36.79], [-0.02, 4.32, 34.54], [-2.17, 4.32, 34.51], [-2.21, 4.32, 32.34], [-0.02, 4.32, 32.17], [4.3, 4.32, 52.73], [2.14, 4.32, 52.75], [2.14, 4.32, 50.5], [4.3, 4.32, 50.51], [4.3, 4.32, 48.24], [2.14, 4.32, 48.24], [2.14, 4.32, 45.94], [4.3, 4.32, 45.94], [4.3, 4.32, 43.65], [2.14, 4.32, 43.65], [2.14, 4.32, 41.35], [4.3, 4.32, 41.35], [4.3, 4.32, 39.05], [2.14, 4.32, 39.05], [2.14, 4.32, 36.8], [4.3, 4.32, 36.8], [4.3, 4.32, 34.54], [2.13, 4.32, 34.51], [2.17, 4.32, 32.34], [4.3, 4.32, 32.36], [2.14, 2.16, 52.73], [-0.02, 2.16, 52.75], [-0.02, 2.16, 50.5], [2.14, 2.16, 50.51], [2.14, 2.16, 48.24], [-0.02, 2.16, 48.24], [-0.02, 2.16, 45.94], [2.14, 2.16, 45.94], [2.14, 2.16, 43.65], [-0.02, 2.16, 43.65], [-0.02, 2.16, 41.35], [2.14, 2.16, 41.35], [2.14, 2.16, 39.05], [-0.02, 2.16, 39.05], [-0.02, 2.16, 36.79], [2.14, 2.16, 36.81], [2.14, 2.16, 34.52], [-0.02, 2.17, 34.53], [-0.02, 2.13, 32.2], [2.14, 2.16, 32.33]], "relaxed_positions_A": [[4.31, 4.31, 7.73], [1.87, 4.32, 7.85], [-1.88, 4.32, 7.85], [2.16, 2.16, 9.41], [2.16, 6.48, 9.41], [-0.0, 2.15, 10.96], [-0.01, 6.5, 10.96], [-4.32, 4.32, 12.48], [0.0, 4.32, 12.48], [2.16, 4.32, 14.0], [-2.16, 4.32, 14.0], [2.16, 2.16, 15.53], [-2.16, 2.16, 15.53], [0.0, 2.16, 17.06], [0.0, 6.48, 17.06], [-4.32, 4.32, 18.59], [0.0, 4.32, 18.59], [2.16, 4.32, 20.11], [-2.16, 4.32, 20.11], [-2.16, 6.48, 21.64], [-2.16, 2.16, 21.64], [0.0, 2.16, 23.17], [0.0, 6.48, 23.17], [-4.32, 4.32, 24.7], [0.0, 4.32, 24.7], [2.15, 4.32, 26.21], [-2.15, 4.32, 26.21], [-2.17, 6.48, 27.72], [2.15, 6.48, 27.72], [-0.01, 1.86, 29.25], [-0.01, 6.78, 29.25], [-0.01, 4.32, 29.85], [2.14, 6.48, 52.81], [-0.02, 6.48, 52.84], [-0.02, 6.48, 50.59], [2.14, 6.48, 50.6], [2.14, 6.48, 48.33], [-0.02, 6.48, 48.33], [-0.02, 6.48, 46.03], [2.14, 6.48, 46.03], [2.14, 6.48, 43.74], [-0.02, 6.48, 43.74], [-0.02, 6.48, 41.44], [2.14, 6.48, 41.44], [2.14, 6.48, 39.14], [-0.02, 6.48, 39.14], [-0.02, 6.48, 36.84], [2.14, 6.48, 36.86], [2.14, 6.48, 34.54], [-0.02, 6.47, 34.57], [-0.02, 6.51, 32.21], [2.14, 6.48, 32.35], [-0.02, 4.32, 52.81], [-2.18, 4.32, 52.84], [-2.18, 4.32, 50.59], [-0.02, 4.32, 50.6], [-0.02, 4.32, 48.33], [-2.18, 4.32, 48.33], [-2.18, 4.32, 46.03], [-0.02, 4.32, 46.03], [-0.02, 4.32, 43.74], [-2.18, 4.32, 43.74], [-2.18, 4.32, 41.44], [-0.02, 4.32, 41.44], [-0.02, 4.32, 39.14], [-2.18, 4.32, 39.14], [-2.18, 4.32, 36.86], [-0.02, 4.32, 36.83], [-0.02, 4.32, 34.58], [-2.17, 4.32, 34.53], [-2.21, 4.32, 32.34], [-0.02, 4.32, 32.16], [4.3, 4.32, 52.81], [2.14, 4.32, 52.84], [2.15, 4.32, 50.59], [4.3, 4.32, 50.6], [4.3, 4.32, 48.33], [2.14, 4.32, 48.33], [2.14, 4.32, 46.03], [4.3, 4.32, 46.03], [4.3, 4.32, 43.74], [2.14, 4.32, 43.74], [2.14, 4.32, 41.44], [4.3, 4.32, 41.44], [4.3, 4.32, 39.14], [2.14, 4.32, 39.14], [2.14, 4.32, 36.86], [4.3, 4.32, 36.85], [4.3, 4.32, 34.56], [2.13, 4.32, 34.53], [2.17, 4.32, 32.34], [4.3, 4.32, 32.37], [2.14, 2.16, 52.81], [-0.02, 2.16, 52.84], [-0.02, 2.16, 50.59], [2.14, 2.16, 50.6], [2.14, 2.16, 48.33], [-0.02, 2.16, 48.33], [-0.02, 2.16, 46.03], [2.14, 2.16, 46.03], [2.14, 2.16, 43.74], [-0.02, 2.16, 43.74], [-0.02, 2.16, 41.44], [2.14, 2.16, 41.44], [2.14, 2.16, 39.14], [-0.02, 2.16, 39.14], [-0.02, 2.16, 36.84], [2.14, 2.16, 36.86], [2.14, 2.16, 34.54], [-0.02, 2.17, 34.57], [-0.02, 2.13, 32.21], [2.14, 2.16, 32.35]], "largest_force_eV_per_A": 0.056}, "notes_on_the_results": {"warnings": ["CdSe's bare levels, and so the dipole, are those of its partly filled plane, and may be far from a real surface's. So may the line-up, where the crystals hardly bond.", "In the slab of ScN, the elements' potentials have shifted from the bulk's by amounts that differ by 0.42 eV, and their mean places its edges.", "In r²SCAN's narrower gaps the two crystals' bands overlap, so charge that passes between them may make the offsets too small.", "Alone, the slab of CdSe has rearranged, moving an atom of Cd by 1.4 Å, much as in the joined cell. Its bare levels are that slab's, and the work is measured against it."]}, "run_times": ["structure search with the learned potential PET-MAD and D3 (112 atoms): 203 s on 16 vCPUs (AMD EPYC).", "r²SCAN+rVV10 potentials and edges of a bulk crystal in our DFT code, 2 runs (2 atoms): 3 to 6 s each on 16 vCPUs (AMD EPYC, Intel Xeon).", "HSE06 band edges of a bulk crystal in our DFT code, 2 runs (2 atoms): 4 to 11 s each on 16 vCPUs (AMD EPYC, Intel Xeon).", "r²SCAN+rVV10 relaxation of a slab in our DFT code, 5 runs (32 to 112 atoms): 51 to 1,037 s each on 16 vCPUs (Intel Xeon).", "r²SCAN+rVV10 single point of a slab in our DFT code, 5 runs (32 to 112 atoms): 41 to 443 s each on 16 vCPUs (Intel Xeon)."]}